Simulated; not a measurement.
{"material": "Fm-3m Co(111) on P-3m1 GeSb₄Te₇(0001)", "family": "metals on semiconductors and insulators", "design": {"substrate": "GeSb4Te7", "film": "Co Fm-3m", "fit": 1}, "method": "Our DFT code. r²SCAN+rVV10 with PAW at 480 eV and a dipole correction, on two stoichiometric slabs that meet at one interface, in vacuum. A metal's slab is about 12 Å thick, and another's about 18 to 22 Å, or less in the densest crystals. The learned potential PET-MAD, with D3, thins the strained film, relaxes each slab's far face, and searches the placings of a few stored endings. It moves a magnetic metal, and some other magnets, only as a whole, and those thin as a usual metal does. For up to three pairs of endings, DFT then relaxes up to 6 Å on each side of the interface, with the rest of the film rigid, and the same atoms of each slab alone. The values are those of the pair with the highest work of separation less the cost of its two cuts, which is the potential's less what the bare slabs gain in DFT. Band edges are the unstrained bulk crystals' in HSE06, plus spin–orbit shifts from r²SCAN in VASP where an element is as heavy as Cu (in a magnet, only with Se, Br, Te or I). They are lined up by the atoms' potentials in each slab's middle, and followed to the interface along any field there. Where a metal's carriers enter r²SCAN's own bands, they are read just behind the relaxed atoms. The crystals were relaxed once beforehand in VASP's r²SCAN+rVV10, and PET-MAD ranked their faces.", "check_against_measurements": {"summary": "The barriers were compared with published measurements on 249 pairs, whatever face was measured and with a pair's two barriers related by its measured gap, and were 0.45 eV off for electrons and 0.53 for holes (root mean square), with the largest misses on wide gaps. Their differences between two substrates under one metal beat predicting none, though for electrons only narrowly without the gaps of over 5 eV, but those between two metals on one substrate didn't: they were 0.44 eV off against 0.38, though 70% of those measured at 0.2 eV or more had the right sign. The works were compared with those of 62 pairs, mostly from liquid drops on ceramics or glass and then raised by 28% (the median by which the solid metals' calculated surface energies exceed their liquids' measured surface tensions), and were 0.76 J/m² too high on average, most of all on nitrides, SiC and diamond, and their differences were worse than predicting none (1.04 against 0.54 J/m²). The dipole is unchecked. Where two metals' barriers were calculated to differ by 0.65 eV or more, the measured difference was typically a third of that, so a ranking of metals is the calculation's, and may not hold in real contacts. The 25 electron barriers that were calculated at 0.6 eV or less, with 1.5 eV or more for holes, were 0.5 eV too low on average. About a fifth of the library was added after this comparison: most of its magnets, ordered alloys and semimetals, every crystal of over 24 atoms, and those with Pr, Nd or a noble gas. Eleven electron barriers with those metals, seven of them Cr's, were then 0.77 eV off, or 0.43 without Cr on BN, which was 2.2 eV too low. Three more were stopped unfinished.", "properties": {"electron barrier": {"bar": "missed, with an error in a change of substrate of 0.63 eV, against a bar of 0.40 and 1.31 for predicting no change", "least_change_taken_as_resolved": "0.65 eV"}, "hole barrier": {"bar": "missed, with an error in a change of substrate of 0.80 eV, against a bar of 0.40 and 1.71 for predicting no change", "least_change_taken_as_resolved": "0.8 eV"}}, "failed": {"a barrier's change between two metals on one substrate": "an error of 0.44 eV, against a bar of 0.40 and 0.38 for predicting no change", "work of separation": "an error in a change of 1.04 J/m², against a bar of 0.45 and 0.54 for predicting no change"}}, "known_limit": "Against measurements of liquid metals on crystals with a gap, this method's works of separation did worse than predicting no change. They are those of ideal, clean faces, and can be many times the measured ones, above all on diamond, SiC and nitrides.", "no_result": "The band edges of bulk GeSb₄Te₇ couldn't be calculated, so no DFT was run on the interface. The electrons did not reach self-consistency.", "run_times": ["structure search with the learned potential PET-MAD and D3 (30 atoms): 84 s on 16 vCPUs (AMD EPYC).", "r²SCAN+rVV10 potentials and edges of a bulk crystal in our DFT code (12 atoms): 17 s on 16 vCPUs (AMD EPYC).", "HSE06 band edges of a bulk crystal in our DFT code (12 atoms): 36 s on 16 vCPUs (AMD EPYC).", "a step, with no result: 393 s on 16 vCPUs (AMD EPYC)."]}